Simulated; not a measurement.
{"material": "P-4m2 AlInAs₂(100) [zincblende (110)] on P6₃/mmc SrCuAs(10-12)", "family": "junctions of semiconductors and insulators", "design": {"substrate": "SrCuAs", "film": "AlInAs2", "fit": 1}, "method": "One abrupt interface between two stoichiometric slabs in vacuum, at 0 K, with the film strained to the substrate. Indices are on the axes of each space group's standard setting. Each crystal was relaxed beforehand in r²SCAN+rVV10 in VASP. The learned potential PET-MAD ranked its faces and endings, and with D3 chose the arrangement, and but for magnetic metals and some other magnets set the film's thinning and inner displacements and each slab's far face, which DFT holds as they are. r²SCAN+rVV10 in our DFT code (PAW, 480 eV, dipole correction) relaxed up to 6 Å on each side of the interface, and the same atoms of each slab alone, for up to three pairs of endings. The values are those of the pair with the highest work of separation less the cost of its two cuts, which is the potential's less what the bare slabs gain in DFT. Band edges are those of the unstrained bulk crystals in HSE06, plus any spin–orbit shift from r²SCAN in VASP, lined up by the atoms' potentials in each slab's middle, and followed to the interface along any field there.", "check_against_measurements": {"summary": "The valence offsets were compared with published measurements on 103 pairs, whatever face was measured, and the conduction offsets on 40, many of them derived from measured gaps. They were 0.91 and 0.93 eV off (root mean square). Half of the valence offsets were within 0.38 eV, but 19 missed by over 1 eV, and the worst by 3.9 eV. Sorted afterwards, those with a face that is said to be made neutral by a partly filled plane, or with a warning of a field, did no better than predicting no change, and those with a gap of over 6 eV were about 1.2 eV off. The work and the dipole are unchecked. About a fifth of the library was added after this comparison: most of its magnets, ordered alloys and semimetals, every crystal of over 24 atoms, and those with Pr, Nd or a noble gas.", "properties": {"valence offset": {"bar": "missed, with a mean error in a change of 0.92 eV, against a bar of 0.35 and 1.76 for predicting no change", "least_change_taken_as_resolved": "0.95 eV"}, "conduction offset": {"bar": "missed, with a mean error in a change of 0.70 eV, against a bar of 0.35 and 1.42 for predicting no change", "least_change_taken_as_resolved": "0.95 eV"}}}, "warnings": ["Under this face, AlInAs₂'s ordered cell has planes with unlike shares of In and Al, where a random alloy's are alike. So its bare levels and the values belong to this ordering and ending, and needn't be the alloy's.", "AlInAs₂ is a small ordered cell, which stands for a crystal whose mixed atoms are usually disordered. Its gap and band edges may differ from a random one's by a few tenths of an eV.", "Nothing tests how far the two crystals would react in time, or whether this interface could be grown. Other faces, endings or oxygen contents can give very different values."], "substrate": {"formula": "SrCuAs", "space_group": "P6_3/mmc", "lattice_lengths_A": [4.242, 4.242, 8.512], "face": "(10-12)", "cells_in_the_ending": 1, "outer_planes_before_relaxing": "CuAs, Sr₂ at 0.5 Å, CuAs at 0.9 Å, CuAs at 2.8 Å", "on_the_relaxed_bare_face": "each element's outermost atom lies at a depth of 0.0 Å for As, 0.1 Å for Cu and 0.2 Å for Sr", "hse06_gap_eV": 0.52, "r2scan_rvv10_gap_without_spin_orbit_coupling_eV": 0.11, "spin_orbit_coupling_included": true, "bare_ionisation_energy_eV": 3.25, "bare_electron_affinity_eV": 2.73}, "film": {"formula": "AlInAs2", "space_group": "P-4m2", "lattice_lengths_A": [4.14, 4.14, 5.898], "face": "(100)", "cells_in_the_ending": 1, "outer_planes_before_relaxing": "AlAs, InAs at 2.1 Å", "on_the_relaxed_bare_face": "each element's outermost atom lies at a depth of 0.0 Å for As, 0.7 Å for Al and 2.3 Å for In", "note": "The lattice lengths are the unstrained crystal's, and the bare levels the strained film's.", "hse06_gap_eV": 1.4, "r2scan_rvv10_gap_without_spin_orbit_coupling_eV": 1.22, "spin_orbit_coupling_included": true, "bare_ionisation_energy_eV": 5.42, "bare_electron_affinity_eV": 4.02}, "fit": "2 cells of AlInAs₂(100) on 1 of SrCuAs(10-12), with [010] along [1-210], in 47.7 Å² and 96 atoms; the film is strained by +2.5% and −4.7% in the plane and +1.5% along its normal", "values": {"valence_offset_eV": -0.8, "conduction_offset_eV": 0.07, "work_of_separation_J_per_m2": 1.29, "shortest_distance_across_A": 2.44, "interface_dipole_eV": 1.37, "alignment": "between types I and II, as the two conduction edges are nearly level"}, "standard_errors": {}, "definitions": {"valence_offset_eV": "The film's valence edge less the substrate's.", "conduction_offset_eV": "The film's conduction edge less the substrate's.", "work_of_separation_J_per_m2": "The energy to part the interface into two relaxed slabs, with the film still strained.", "shortest_distance_across_A": "The shortest distance between an atom of the substrate and one of the film.", "interface_dipole_eV": "How far joining raises the film's levels against the substrate's, from where a common vacuum level puts them."}, "search": ["the learned potential PET-MAD, with D3's dispersion, relaxed 32 placings of 2 pairs of endings, and has a work of separation of 1.35 J/m² for this one", "SrCuAs ends, before relaxing and in one cell of its face, in CuAs, Sr₂ at 0.5 Å, CuAs at 0.9 Å, CuAs at 2.8 Å", "AlInAs₂ ends, before relaxing and in one cell of its face, in AlAs, InAs at 2.1 Å", "AlInAs₂'s indices are on its ordered cell's axes, and its (100) is the (110) face of its parent zincblende"], "other_endings": ["in the same DFT with AlInAs₂ ending in InAs, AlAs at 2.1 Å, which ranks 0.04 J/m² behind: valence offset −0.91 eV, conduction offset −0.04 eV, dipole +1.10 eV and work of separation 1.25 J/m², with a bare ionisation energy of 5.26 eV for AlInAs₂ and As–Cu nearest across (its joined cell's furthest atom, of As, moved 0.37 Å)"], "bonding": "shortest distance across 2.44 Å (Al–As, the film's atom first); contacts within 1.17 times their covalent radii and 0.7 Å of both atoms' shortest: Al–As 2.1 per nm² at 2.44 Å, As–Cu 2.1 per nm² at 2.51 Å, Al–Cu 4.2 per nm² at 2.73–2.93 Å, As–Sr 6.3 per nm² at 2.94–3.23 Å", "structure": {"cell_A": [[4.242, 0.0, 0.0], [0.0, 11.245, 0.0], [0.0, 0.0, 60.48]], "symbols": "Cu As Sr Sr Cu As Cu As Sr Sr Cu As Cu As Sr Sr Cu As Cu As Sr Sr Cu As Cu As Sr Sr Cu As Cu As Sr Sr Cu As Cu As Sr Sr Cu As Cu As Sr Sr Cu As In As Al As In As Al As In As Al As In As Al As In As Al As In As Al As In As Al As In As Al As In As Al As In As Al As In As Al As In As Al As", "substrate_atoms": 48, "positions_from_the_learned_potential_A": [[2.12, 2.64, 7.67], [4.24, 8.1, 7.48], [2.12, 5.86, 7.7], [4.24, 11.2, 7.89], [2.12, 8.89, 8.29], [4.24, 3.28, 8.21], [4.24, 4.89, 10.09], [2.12, 10.56, 10.14], [4.24, 8.09, 10.62], [2.12, 2.48, 10.68], [4.24, 0.08, 11.07], [2.12, 5.66, 11.03], [2.12, 7.28, 12.91], [4.24, 1.65, 12.91], [2.12, 10.49, 13.38], [0.0, 4.87, 13.38], [2.12, 2.45, 13.84], [0.0, 8.08, 13.84], [4.24, 9.68, 15.7], [2.12, 4.05, 15.7], [0.0, 1.64, 16.16], [2.12, 7.27, 16.16], [0.0, 4.85, 16.62], [2.12, 10.48, 16.62], [2.12, 0.83, 18.48], [4.24, 6.45, 18.48], [2.12, 4.04, 18.94], [0.0, 9.67, 18.94], [2.12, 7.25, 19.4], [0.0, 1.63, 19.4], [4.24, 3.23, 21.26], [2.12, 8.86, 21.26], [0.0, 6.44, 21.72], [2.12, 0.82, 21.72], [0.0, 9.66, 22.18], [2.12, 4.03, 22.18], [2.13, 5.61, 24.03], [0.0, 0.06, 24.0], [2.12, 8.79, 24.46], [4.24, 3.25, 24.54], [2.12, 0.83, 24.93], [0.0, 6.4, 24.93], [0.01, 7.95, 26.82], [2.11, 2.53, 26.85], [0.0, 11.06, 27.11], [2.13, 5.63, 27.29], [4.22, 2.72, 27.98], [2.13, 8.91, 27.5], [0.04, 10.34, 52.37], [2.16, 3.38, 53.0], [2.17, 2.33, 50.77], [0.05, 1.06, 50.7], [0.05, 10.75, 48.58], [2.17, 3.6, 48.62], [2.17, 2.34, 46.51], [0.04, 1.07, 46.5], [0.04, 10.77, 44.4], [2.16, 3.62, 44.4], [2.17, 2.34, 42.3], [0.04, 1.07, 42.3], [0.04, 10.77, 40.2], [2.16, 3.62, 40.2], [2.17, 2.34, 38.1], [0.04, 1.07, 38.1], [0.04, 10.77, 36.0], [2.16, 3.62, 36.0], [2.16, 2.36, 33.88], [0.04, 1.09, 33.93], [0.03, 10.72, 31.91], [2.18, 3.67, 31.78], [2.22, 2.24, 29.79], [0.11, 0.99, 29.79], [0.04, 4.72, 52.37], [2.16, 9.0, 53.0], [2.17, 7.96, 50.77], [0.05, 6.69, 50.7], [0.05, 5.13, 48.58], [2.17, 9.22, 48.62], [2.17, 7.96, 46.51], [0.04, 6.69, 46.5], [0.04, 5.15, 44.4], [2.16, 9.24, 44.4], [2.17, 7.96, 42.3], [0.04, 6.69, 42.3], [0.04, 5.15, 40.2], [2.16, 9.24, 40.2], [2.17, 7.96, 38.1], [0.04, 6.69, 38.1], [0.04, 5.15, 36.0], [2.16, 9.24, 36.0], [2.16, 7.93, 33.92], [0.04, 6.68, 33.88], [0.05, 5.18, 31.74], [2.15, 9.2, 31.81], [2.14, 7.9, 29.72], [0.02, 6.51, 29.49]], "relaxed_positions_A": [[2.12, 2.64, 7.67], [4.24, 8.1, 7.48], [2.12, 5.86, 7.7], [4.24, 11.2, 7.89], [2.12, 8.89, 8.29], [4.24, 3.28, 8.21], [4.24, 4.89, 10.09], [2.12, 10.56, 10.14], [4.24, 8.09, 10.62], [2.12, 2.48, 10.68], [4.24, 0.08, 11.07], [2.12, 5.66, 11.03], [2.12, 7.28, 12.91], [4.24, 1.65, 12.91], [2.12, 10.49, 13.38], [0.0, 4.87, 13.38], [2.12, 2.45, 13.84], [0.0, 8.08, 13.84], [4.24, 9.68, 15.7], [2.12, 4.05, 15.7], [0.0, 1.64, 16.16], [2.12, 7.27, 16.16], [0.0, 4.85, 16.62], [2.12, 10.48, 16.62], [2.12, 0.83, 18.48], [4.24, 6.45, 18.48], [2.12, 4.04, 18.94], [0.0, 9.67, 18.94], [2.12, 7.25, 19.4], [0.0, 1.63, 19.4], [4.24, 3.23, 21.26], [2.12, 8.86, 21.26], [0.0, 6.44, 21.72], [2.12, 0.82, 21.72], [0.0, 9.66, 22.18], [2.12, 4.03, 22.18], [2.12, 5.59, 24.04], [0.0, 0.06, 24.01], [2.12, 8.77, 24.47], [4.24, 3.24, 24.54], [2.12, 0.79, 24.95], [0.0, 6.38, 24.93], [0.01, 7.93, 26.79], [2.1, 2.53, 26.85], [-0.0, 11.04, 27.13], [2.13, 5.62, 27.28], [4.21, 2.72, 27.99], [2.13, 8.9, 27.5], [0.04, 10.34, 52.41], [2.16, 3.38, 53.04], [2.17, 2.34, 50.81], [0.05, 1.07, 50.74], [0.05, 10.76, 48.62], [2.17, 3.6, 48.66], [2.17, 2.34, 46.55], [0.05, 1.07, 46.55], [0.04, 10.77, 44.44], [2.16, 3.62, 44.44], [2.17, 2.34, 42.34], [0.05, 1.07, 42.34], [0.04, 10.77, 40.24], [2.16, 3.62, 40.24], [2.17, 2.34, 38.14], [0.05, 1.07, 38.14], [0.04, 10.77, 36.04], [2.16, 3.62, 36.04], [2.17, 2.37, 33.91], [0.04, 1.1, 33.97], [0.03, 10.73, 31.94], [2.18, 3.65, 31.81], [2.22, 2.24, 29.79], [0.11, 1.0, 29.81], [0.04, 4.72, 52.41], [2.16, 9.0, 53.04], [2.17, 7.96, 50.81], [0.05, 6.69, 50.74], [0.05, 5.13, 48.62], [2.17, 9.22, 48.66], [2.17, 7.96, 46.55], [0.05, 6.69, 46.55], [0.04, 5.15, 44.44], [2.16, 9.25, 44.44], [2.17, 7.96, 42.34], [0.05, 6.69, 42.34], [0.04, 5.15, 40.24], [2.16, 9.25, 40.24], [2.17, 7.96, 38.14], [0.05, 6.69, 38.14], [0.04, 5.15, 36.04], [2.16, 9.25, 36.04], [2.17, 7.94, 33.95], [0.05, 6.67, 33.91], [0.05, 5.17, 31.76], [2.15, 9.22, 31.84], [2.14, 7.93, 29.74], [0.02, 6.53, 29.54]], "largest_force_eV_per_A": 0.027}, "run_times": ["structure search with the learned potential PET-MAD and D3 (96 atoms): 169 s on 16 vCPUs (AMD EPYC).", "r²SCAN+rVV10 potentials and edges of a bulk crystal in our DFT code, 2 runs (4 to 6 atoms): 4 to 8 s each on 16 vCPUs (AMD EPYC).", "HSE06 band edges of a bulk crystal in our DFT code, 2 runs (4 to 6 atoms): 7 to 10 s each on 16 vCPUs (AMD EPYC).", "r²SCAN+rVV10 relaxation of a slab in our DFT code, 5 runs (48 to 96 atoms): 44 to 382 s each on 16 vCPUs (Intel Xeon).", "r²SCAN+rVV10 single point of a slab in our DFT code, 5 runs (48 to 96 atoms): 29 to 234 s each on 16 vCPUs (Intel Xeon)."]}